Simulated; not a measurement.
{"series": "Guests on sites of Zn at the coherent twin boundary on (1 1 1) in zinc-blende ZnSe", "what_changes": "the guest", "about": "These values are gathered from the members' own records, and the series may have further members that aren't given here. A pair of members is compared in the methods that have both. The methods disagree on it if two put it in opposite orders, each by more than any stated margin, and it's otherwise too close to tell if one is within that margin. Signs are counted likewise. A percentage is null where the mean size is within the margin. Agreement between methods doesn't show that they're right.", "quantities": [{"quantity": "the segregation energy on the site nearest the fault's middle, in eV", "methods_and_checks": [{"for": ["Li on a site of Zn, at a charge of −1", "Na on a site of Zn, at a charge of −1", "Cu on a site of Zn, at a charge of −1", "Ag on a site of Zn, at a charge of −1"], "about": "Each energy is against a site far from the fault, and is negative where the fault binds the guest. The fault is polar: in r²SCAN an electron's potential energy steps by +0.006 eV across it, as the height rises towards the cation face. So a negative guest lies 0.006 eV higher anywhere above the fault, until free carriers screen the step. Its energies are shifted to count from the crystal on the other side, with the repeated cell's own field taken out. Every method takes r²SCAN's step, so they agree more than they otherwise would. r²SCAN relaxed a member in the DFT code, with plane waves and PAW, and any other functional is a single point on that structure, scaled to its own volume but for HSE06 and TASK. No segregation energy has been checked against a measurement."}, {"for": ["Be on a site of Zn, neutral", "Mg on a site of Zn, neutral", "Ca on a site of Zn, neutral", "Mn on a site of Zn, neutral", "Co on a site of Zn, neutral", "Cd on a site of Zn, neutral", "Hg on a site of Zn, neutral"], "about": "Each energy is against a site far from the fault, and is negative where the fault binds the guest. r²SCAN relaxed a member in the DFT code, with plane waves and PAW, and any other functional is a single point on that structure, scaled to its own volume but for HSE06 and TASK. No segregation energy has been checked against a measurement."}, {"for": ["Al on a site of Zn, at a charge of +1", "Sc on a site of Zn, at a charge of +1", "Fe on a site of Zn, at a charge of +1", "Ga on a site of Zn, at a charge of +1", "In on a site of Zn, at a charge of +1"], "about": "Each energy is against a site far from the fault, and is negative where the fault binds the guest. The fault is polar: in r²SCAN an electron's potential energy steps by +0.006 eV across it, as the height rises towards the cation face. So a positive guest lies 0.006 eV higher anywhere below the fault, until free carriers screen the step. Its energies are shifted to count from the crystal on the other side, with the repeated cell's own field taken out. Every method takes r²SCAN's step, so they agree more than they otherwise would. r²SCAN relaxed a member in the DFT code, with plane waves and PAW, and any other functional is a single point on that structure, scaled to its own volume but for HSE06 and TASK. No segregation energy has been checked against a measurement."}], "members": [{"member": "Li on a site of Zn, at a charge of −1", "r2SCAN": -0.004, "HSE06": -0.001, "PBEsol": -0.004}, {"member": "Be on a site of Zn, neutral", "r2SCAN": 0.017, "HSE06": 0.018, "PBEsol": 0.016}, {"member": "Na on a site of Zn, at a charge of −1", "r2SCAN": -0.022, "HSE06": -0.019, "PBEsol": -0.024}, {"member": "Mg on a site of Zn, neutral", "r2SCAN": -0.012, "HSE06": -0.009, "PBEsol": -0.012}, {"member": "Al on a site of Zn, at a charge of +1", "r2SCAN": 0.006, "HSE06": 0.008, "PBEsol": 0.005}, {"member": "Ca on a site of Zn, neutral", "r2SCAN": -0.032, "HSE06": -0.028, "PBEsol": -0.032}, {"member": "Sc on a site of Zn, at a charge of +1", "r2SCAN": -0.02, "HSE06": -0.016, "PBEsol": -0.023}, {"member": "Mn on a site of Zn, neutral", "r2SCAN": -0.011, "HSE06": -0.01, "PBEsol": -0.01}, {"member": "Fe on a site of Zn, at a charge of +1", "r2SCAN": -0.004, "HSE06": -0.001, "PBEsol": -0.008}, {"member": "Co on a site of Zn, neutral", "r2SCAN": 0.016, "HSE06": 0.011, "PBEsol": 0.025}, {"member": "Cu on a site of Zn, at a charge of −1", "r2SCAN": 0.01, "HSE06": 0.007, "PBEsol": 0.011}, {"member": "Ga on a site of Zn, at a charge of +1", "r2SCAN": 0.006, "HSE06": 0.008, "PBEsol": 0.005}, {"member": "Ag on a site of Zn, at a charge of −1", "r2SCAN": -0.009, "HSE06": -0.008, "PBEsol": -0.007}, {"member": "Cd on a site of Zn, neutral", "r2SCAN": -0.014, "HSE06": -0.012, "PBEsol": -0.013}, {"member": "In on a site of Zn, at a charge of +1", "r2SCAN": -0.007, "HSE06": -0.004, "PBEsol": -0.008}, {"member": "Hg on a site of Zn, neutral", "r2SCAN": -0.014, "HSE06": -0.011, "PBEsol": -0.013}], "agreement": {"margin": 0.01, "all methods": {"on_each_member's_sign": {"agree": 7, "disagree": 0, "too_close_to_tell": 9}, "on_each_pair's_order": {"agree": 64, "disagree": 0, "too_close_to_tell": 56}}, "HSE06 against r2SCAN": {"on_each_member's_sign": {"agree": 7, "disagree": 0, "too_close_to_tell": 9}, "on_each_pair's_order": {"agree": 65, "disagree": 0, "too_close_to_tell": 55}, "mean_difference": 0.00169, "mean_absolute_difference_as_percent_of_the_mean_size": 21.1, "mean_absolute_difference_in_changes_between_members_as_percent_of_their_mean_size": 14.9}, "PBEsol against r2SCAN": {"on_each_member's_sign": {"agree": 8, "disagree": 0, "too_close_to_tell": 8}, "on_each_pair's_order": {"agree": 70, "disagree": 0, "too_close_to_tell": 50}, "mean_difference": 0.000125, "mean_absolute_difference_as_percent_of_the_mean_size": 13.7, "mean_absolute_difference_in_changes_between_members_as_percent_of_their_mean_size": 17.4}}}, {"quantity": "the segregation energy on the next site, 2.0 Å from the fault's middle, in eV", "methods_and_checks": [{"for": ["Li on a site of Zn, at a charge of −1", "Na on a site of Zn, at a charge of −1", "Cu on a site of Zn, at a charge of −1", "Ag on a site of Zn, at a charge of −1"], "about": "Each energy is against a site far from the fault, and is negative where the fault binds the guest. The fault is polar: in r²SCAN an electron's potential energy steps by +0.006 eV across it, as the height rises towards the cation face. So a negative guest lies 0.006 eV higher anywhere above the fault, until free carriers screen the step. Its energies are shifted to count from the crystal on the other side, with the repeated cell's own field taken out. Every method takes r²SCAN's step, so they agree more than they otherwise would. r²SCAN relaxed a member in the DFT code, with plane waves and PAW, and any other functional is a single point on that structure, scaled to its own volume but for HSE06 and TASK. No segregation energy has been checked against a measurement."}, {"for": ["Be on a site of Zn, neutral", "Mg on a site of Zn, neutral", "Ca on a site of Zn, neutral", "Mn on a site of Zn, neutral", "Co on a site of Zn, neutral", "Cd on a site of Zn, neutral", "Hg on a site of Zn, neutral"], "about": "Each energy is against a site far from the fault, and is negative where the fault binds the guest. r²SCAN relaxed a member in the DFT code, with plane waves and PAW, and any other functional is a single point on that structure, scaled to its own volume but for HSE06 and TASK. No segregation energy has been checked against a measurement."}, {"for": ["Al on a site of Zn, at a charge of +1", "Sc on a site of Zn, at a charge of +1", "Fe on a site of Zn, at a charge of +1", "Ga on a site of Zn, at a charge of +1", "In on a site of Zn, at a charge of +1"], "about": "Each energy is against a site far from the fault, and is negative where the fault binds the guest. The fault is polar: in r²SCAN an electron's potential energy steps by +0.006 eV across it, as the height rises towards the cation face. So a positive guest lies 0.006 eV higher anywhere below the fault, until free carriers screen the step. Its energies are shifted to count from the crystal on the other side, with the repeated cell's own field taken out. Every method takes r²SCAN's step, so they agree more than they otherwise would. r²SCAN relaxed a member in the DFT code, with plane waves and PAW, and any other functional is a single point on that structure, scaled to its own volume but for HSE06 and TASK. No segregation energy has been checked against a measurement."}], "members": [{"member": "Li on a site of Zn, at a charge of −1", "r2SCAN": 0.006, "HSE06": 0.006, "PBEsol": 0.006}, {"member": "Be on a site of Zn, neutral", "r2SCAN": -0.001, "HSE06": -0.002, "PBEsol": -0.003}, {"member": "Na on a site of Zn, at a charge of −1", "r2SCAN": -0.021, "HSE06": -0.017, "PBEsol": -0.02}, {"member": "Mg on a site of Zn, neutral", "r2SCAN": -0.014, "HSE06": -0.013, "PBEsol": -0.015}, {"member": "Al on a site of Zn, at a charge of +1", "r2SCAN": -0.009, "HSE06": -0.009, "PBEsol": -0.011}, {"member": "Ca on a site of Zn, neutral", "r2SCAN": -0.065, "HSE06": -0.058, "PBEsol": -0.061}, {"member": "Sc on a site of Zn, at a charge of +1", "r2SCAN": -0.039, "HSE06": -0.036, "PBEsol": -0.04}, {"member": "Mn on a site of Zn, neutral", "r2SCAN": -0.007, "HSE06": -0.009, "PBEsol": -0.005}, {"member": "Fe on a site of Zn, at a charge of +1", "r2SCAN": 0.0, "HSE06": -0.002, "PBEsol": 0.002}, {"member": "Co on a site of Zn, neutral", "r2SCAN": 0.006, "HSE06": 0.001, "PBEsol": 0.01}, {"member": "Cu on a site of Zn, at a charge of −1", "r2SCAN": 0.022, "HSE06": 0.018, "PBEsol": 0.02}, {"member": "Ga on a site of Zn, at a charge of +1", "r2SCAN": -0.003, "HSE06": -0.003, "PBEsol": -0.003}, {"member": "Ag on a site of Zn, at a charge of −1", "r2SCAN": 0.008, "HSE06": 0.009, "PBEsol": 0.011}, {"member": "Cd on a site of Zn, neutral", "r2SCAN": -0.008, "HSE06": -0.006, "PBEsol": -0.007}, {"member": "In on a site of Zn, at a charge of +1", "r2SCAN": -0.008, "HSE06": -0.006, "PBEsol": -0.007}, {"member": "Hg on a site of Zn, neutral", "r2SCAN": 0.002, "HSE06": 0.004, "PBEsol": 0.003}], "agreement": {"margin": 0.01, "all methods": {"on_each_member's_sign": {"agree": 5, "disagree": 0, "too_close_to_tell": 11}, "on_each_pair's_order": {"agree": 65, "disagree": 0, "too_close_to_tell": 55}}, "HSE06 against r2SCAN": {"on_each_member's_sign": {"agree": 5, "disagree": 0, "too_close_to_tell": 11}, "on_each_pair's_order": {"agree": 66, "disagree": 0, "too_close_to_tell": 54}, "mean_difference": 0.0005, "mean_absolute_difference_as_percent_of_the_mean_size": 16.4, "mean_absolute_difference_in_changes_between_members_as_percent_of_their_mean_size": 16.2}, "PBEsol against r2SCAN": {"on_each_member's_sign": {"agree": 5, "disagree": 0, "too_close_to_tell": 11}, "on_each_pair's_order": {"agree": 71, "disagree": 0, "too_close_to_tell": 49}, "mean_difference": 0.000688, "mean_absolute_difference_as_percent_of_the_mean_size": 12.3, "mean_absolute_difference_in_changes_between_members_as_percent_of_their_mean_size": 11.0}}}]}